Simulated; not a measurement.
{"film": "amorphous In–Ga oxide (In:Ga = 3:1)", "defect": "an oxygen vacancy", "series": "Oxygen vacancies in amorphous In–Ga oxide (In:Ga = 3:1), from site to site", "method": "Plane-wave PAW DFT in our DFT code, at the one k-point (¼, ¼, ¼) and at the film's own fixed lattice. r²SCAN found the structures, with the middle of a smooth cutoff at 330 eV in the searches and then at 540 eV. HSE06, DD-PBE0 and HISS are single points at those structures, at 510 eV. DD-PBE0 has 1/ε∞ = 0.255 of exact exchange, by the film's calculated ε∞, and HISS is a double range-separated hybrid. An even number of electrons was relaxed without spin, and then tested for a lower magnetic state in r²SCAN, but in the hybrids only at saddles with a narrow gap. \"HSE06, relaxed\" is no single point, but has each structure converged again in HSE06. At each charge DFT relaxed starting structures about the site, and for a full shell that stayed there a learned potential proposed more. The lowest form at the site was taken, which needn't be the lowest in the cell. Where hops were searched, it then settled, step by step, into any lower minimum that it reaches with its electrons kept, either over less than 0.2 eV or, if that minimum is no hop away, by a way no higher than its lowest hop. Values are for the settled form unless they say otherwise. A vacancy lies at that O site of the perfect film which is left over when all O are matched to those by the least movement, so it can move while trapped electrons stay on some of the same metals. An ionised one often settles at another site, and its main level then includes that move. Annealing, which wasn't done, would let an ionised one find lower sites and the glass close up further about it, and so raise its levels. A hop moves an O or H by over 1.5 Å to another site, or changes what an H is bonded to. It keeps any trapped electrons at every minimum and saddle on its way, and in r²SCAN has a barrier back of at least 0.15 eV. Its barrier is r²SCAN's highest saddle over the start, with no zero-point energy or correction for images. Where it has several, those within 0.1 eV of that one were tested too, and some lower ones, as where its prefactor is large. Its rate adds the waiting time over any of them that lengthens the wait by a quarter or more in some method. An untested one may still be the slowest. A rate is along that one way, and counts no time in any minimum but the start. A hop's end may fall further. A single hop may be undone, so these aren't the activation energies of diffusion. Climbing-image nudged elastic bands (NEBs) ran towards the likeliest neighbouring minima. A saddle was sought at each hump, and any that converged was relaxed down both sides, until saddles, or NEBs with no hump, joined the two ends, or a few rounds had run. The lowest hops found are given, with each sort of end in turn. Rates are from harmonic transition-state theory with quantum modes and no thermal expansion, times Skodje and Truhlar's tunnelling factor for a parabolic barrier. A prefactor is one saddle's rate divided by exp(−barrier/kT), so it includes the zero-point energy, which the barrier leaves out. Every method's rate has r²SCAN's prefactor, in which any other mode within 15 cm⁻¹ of zero counts as 15. The modes are the whole cell's, at the lower cutoff. Structures and charges are r²SCAN's. In, Ga and Zn count as bonded to O within 2.65, 2.35 and 2.5 Å, and to H within 2.45, 2.2 and 2.25. A bond to O is broken or made if it passes that by 0.15 Å on both sides. Coordinates are in Å from the O, the vacant site, the H or the middle of two H.", "film's_making": "The film is modelled by 8 cubic, periodic and stoichiometric cells of 180 atoms, with no surface and no hydrogen of their own. A learned potential cooled each from a melt, at 10 K/ps from 1,900 to 700 K, at no pressure. r²SCAN relaxed the cells to zero pressure, though a cube keeps a shear stress of about 1 GPa, and aged them: it put a vacancy (neutral, and +2) or a proton at each O, or a hydride beside each metal atom, relaxed, undid that and relaxed again, and kept any form that was over 0.04 eV lower with no O–O or metal–metal bond. A wider search can still find lower ones. A sputtered or ALD film isn't made so, and its structure may differ.", "known_errors": "At 34 sites r²SCAN's search was repeated with twice the effort and another seed. Of their 50 lowest barriers, 37 stayed within 0.05 eV. The rest moved by a median of 24%, and three several-fold, mostly as the defect began in another form. At the full cutoff and with opposite finite differences, 12 hops' r²SCAN prefactors moved by 0.08 of a decade (root mean square; 20%), but the harmonic approximation itself wasn't tested. Converged again in cells eight times as large, in r²SCAN at the lower cutoff, 61 barriers moved by 0.10 eV (root mean square; 12% of their mean), and most where the defect rearranges the film widely. Nine more had saddles whose filled level lay over r²SCAN's conduction edge or within 0.3 eV of it, and at least four of those ionised. Even with their electrons kept at the defect, the nine fell by 25% on average (17% in HSE06 at those structures), and two by over 75%. At the same structures, 31 r²SCAN barriers differed in VASP by 0.05 eV (root mean square; 6%). Against the RPA at the same structures, 36 barriers of defects with H were on average 12% lower in r²SCAN, and 7 to 8% in HSE06 and DD-PBE0, while HISS's scattered by 12%. For 24 of bare vacancies, the root mean square difference was 5% in HSE06 and DD-PBE0, 10% in r²SCAN and 14% in HISS. ", "lab_check": "We found no measured barrier or rate that is known to be this defect's, so these values are unchecked. Models of films' anneals and transistors' drift that were built on like calculations have missed their tests against measurements.", "cell": {"atoms": "In54 Ga18 O108", "side_Å": 13.25, "film's_density_g/cm³": 6.51}, "site": "cell 8, site 134 (In2Ga), an O that was chosen at random, apart from its cell's others", "charges": [{"charge": "+2", "start": {"vacant_O_site_in_the_perfect_film,_which_isn't_the_chosen_one": {"its_metals_(and_how_many_O_each_has)": "In at 2.06 Å (5 O), In at 2.14 Å (5 O), In at 2.14 Å (5 O)", "Bader_charge_e": -1.28, "electron's_potential_energy_over_the_mean_at_O_eV": 0.3}}, "search": "20 relaxations at neighbouring places, 51 NEBs and 51 saddles", "hops": [{"hop": "the vacancy moves", "saddles_on_the_way": 2, "film's_change": {"furthest_move": "O by 2.25 Å", "move_over_0.5_Å": "4 O, 2 Ga and 2 In", "bonds_broken": "5 In–O and 2 Ga–O", "bonds_made": "5 In–O and 2 Ga–O"}, "saddle": {"its_unstable_mode_moves_most": "O", "moving_O's_metals": "In at 2.03 Å (5 O), In at 2.06 Å (5 O), In at 2.46 Å (6 O)", "atoms_within_3.5_Å_of_the_moving_O_xyz": "O 0.00 0.00 0.00; In -0.39 1.50 -1.31; In -1.00 -0.88 1.57; In 1.40 -1.27 -1.58; In 1.09 1.85 1.57; O 1.51 2.37 -0.54; O 2.02 -2.02 0.31; O 1.03 0.59 -2.71; O 0.39 0.10 3.01; O -0.37 -1.96 -2.54; O -2.62 -1.79 0.67; Ga 3.24 -0.67 0.57; O 2.94 0.84 1.51; O -0.01 -2.52 2.34; In -2.20 -2.21 -1.51; O -0.73 2.47 2.35", "imaginary_wavenumber_cm⁻¹": 67}, "end": {"metals_about_the_emptied_site": "In3Ga"}, "end_over_the_start_eV": {"r²SCAN": 0.47, "HSE06": 0.6, "DD-PBE0": 0.61, "HISS": 0.77}, "barrier_eV": {"r²SCAN": 0.75, "HSE06": 0.77, "DD-PBE0": 0.77, "HISS": 0.81, "HSE06, relaxed": 0.76}, "barrier's_range_across_methods": {"eV": 0.06, "percent_of_their_mean": 8}, "zero-point_change_eV": -0.03, "rates": {"100 °C": {"prefactor_THz": 75.0, "log10_of_the_rate_per_second": {"r²SCAN": 3.8, "HSE06": 3.4, "DD-PBE0": 3.4, "HISS": 3.0, "HSE06, relaxed": 3.6}, "range_in_decades": 0.8}, "250 °C": {"prefactor_THz": 75.0, "log10_of_the_rate_per_second": {"r²SCAN": 6.7, "HSE06": 6.4, "DD-PBE0": 6.4, "HISS": 6.1, "HSE06, relaxed": 6.5}, "range_in_decades": 0.6}, "400 °C": {"prefactor_THz": 74.0, "log10_of_the_rate_per_second": {"r²SCAN": 8.3, "HSE06": 8.1, "DD-PBE0": 8.1, "HISS": 7.8, "HSE06, relaxed": 8.2}, "range_in_decades": 0.4}}, "notes": ["At the end, relaxing in HSE06 led to another structure, with a move of 0.6 Å, so that has no value.", "In HISS there is little or no barrier back, so the end wouldn't last."]}, {"hop": "the vacancy moves", "saddles_on_the_way": 2, "film's_change": {"furthest_move": "O by 2.84 Å", "move_over_0.5_Å": "4 O, 1 Ga and 1 In", "bonds_broken": "6 In–O and 3 Ga–O", "bonds_made": "7 In–O and 2 Ga–O"}, "saddle": {"its_unstable_mode_moves_most": "O", "moving_O's_metals": "Ga at 1.80 Å (5 O), In at 2.00 Å (6 O)", "atoms_within_3.5_Å_of_the_moving_O_xyz": "O 0.00 0.00 0.00; Ga -1.78 -0.30 0.09; In 1.87 -0.70 -0.10; O -2.21 1.44 -0.84; O -1.59 -2.03 1.04; O 0.69 2.64 -1.08; O -2.36 0.65 1.64; O 1.13 -2.38 1.42; Ga -0.30 -1.79 2.44; In 0.38 -0.95 -2.86; O 0.92 -2.45 -1.57; In -0.66 1.62 2.51; O 2.92 1.09 0.35; Ga -1.03 2.21 -1.97; O -2.60 -1.06 -1.41; O 2.37 -0.08 -2.19; In -0.26 -3.30 -0.10; O -0.01 1.12 -3.16; O 1.17 2.45 2.05", "imaginary_wavenumber_cm⁻¹": 144}, "end": {"metals_about_the_emptied_site": "In2Ga2"}, "end_over_the_start_eV": {"r²SCAN": -0.44, "HSE06": -0.36, "DD-PBE0": -0.36, "HISS": -0.35, "HSE06, relaxed": -0.4}, "barrier_eV": {"r²SCAN": 0.81, "HSE06": 0.87, "DD-PBE0": 0.87, "HISS": 0.87, "HSE06, relaxed": 0.88}, "barrier's_range_across_methods": {"eV": 0.07, "percent_of_their_mean": 8}, "zero-point_change_eV": -0.03, "rates": {"100 °C": {"prefactor_THz": 91.0, "log10_of_the_rate_per_second": {"r²SCAN": 3.0, "HSE06": 2.2, "DD-PBE0": 2.2, "HISS": 2.2, "HSE06, relaxed": 2.1}, "range_in_decades": 0.9}, "250 °C": {"prefactor_THz": 91.0, "log10_of_the_rate_per_second": {"r²SCAN": 6.1, "HSE06": 5.6, "DD-PBE0": 5.6, "HISS": 5.6, "HSE06, relaxed": 5.5}, "range_in_decades": 0.6}, "400 °C": {"prefactor_THz": 91.0, "log10_of_the_rate_per_second": {"r²SCAN": 7.9, "HSE06": 7.5, "DD-PBE0": 7.5, "HISS": 7.4, "HSE06, relaxed": 7.4}, "range_in_decades": 0.5}}}, {"hop": "the vacancy moves", "saddles_on_the_way": 2, "film's_change": {"furthest_move": "O by 1.64 Å", "move_over_0.5_Å": "4 O and 2 Ga", "bonds_broken": "1 In–O and 2 Ga–O", "bonds_made": "1 In–O and 2 Ga–O"}, "saddle": {"its_unstable_mode_moves_most": "O", "moving_O's_metals": "In at 2.04 Å (5 O), In at 2.12 Å (6 O), In at 2.62 Å (5 O)", "atoms_within_3.5_Å_of_the_moving_O_xyz": "O 0.00 0.00 0.00; In -0.85 -1.64 0.88; In 1.84 0.51 -0.93; In -0.02 2.50 0.79; Ga -0.41 -1.17 -2.55; O 1.00 2.47 -1.01; O 0.77 0.16 -2.75; O -2.01 2.00 0.50; O 2.75 -1.26 0.06; Ga -3.04 0.50 0.46; O -2.39 -0.48 1.99; O 0.96 -2.55 1.59; O -3.08 -0.85 -0.74; O 2.92 1.40 0.83", "imaginary_wavenumber_cm⁻¹": 172}, "end": {"metals_about_the_emptied_site": "In2Ga"}, "end_over_the_start_eV": {"r²SCAN": 0.68, "HSE06": 0.76, "DD-PBE0": 0.77, "HISS": 0.86, "HSE06, relaxed": 0.78}, "barrier_eV": {"r²SCAN": 1.19, "HSE06": 1.29, "DD-PBE0": 1.3, "HISS": 1.45, "HSE06, relaxed": 1.3}, "barrier's_range_across_methods": {"eV": 0.26, "percent_of_their_mean": 20}, "zero-point_change_eV": -0.06, "rates": {"100 °C": {"prefactor_THz": 130.0, "log10_of_the_rate_per_second": {"r²SCAN": -2.0, "HSE06": -3.4, "DD-PBE0": -3.5, "HISS": -5.5, "HSE06, relaxed": -3.5}, "range_in_decades": 3.5}, "250 °C": {"prefactor_THz": 110.0, "log10_of_the_rate_per_second": {"r²SCAN": 2.5, "HSE06": 1.6, "DD-PBE0": 1.5, "HISS": 0.1, "HSE06, relaxed": 1.5}, "range_in_decades": 2.5}, "400 °C": {"prefactor_THz": 98.0, "log10_of_the_rate_per_second": {"r²SCAN": 5.1, "HSE06": 4.3, "DD-PBE0": 4.2, "HISS": 3.1, "HSE06, relaxed": 4.3}, "range_in_decades": 1.9}}}]}, {"charge": "0", "start": {"vacant_O_site_in_the_perfect_film": {"its_metals_(and_how_many_O_each_has)": "Ga at 1.81 Å (4 O), In at 2.15 Å (6 O), In at 2.18 Å (5 O)", "Bader_charge_e": -1.3, "electron's_potential_energy_over_the_mean_at_O_eV": -0.2}, "trapped_electrons": {"of_the_highest_filled_level": "Ga with 3 O has 20% (and gains 0.67 e), In with 4 O has 14% (and gains 0.49 e)", "closest_of_those_metals": "Ga–In at 2.68 Å, against 3.33 in the perfect film"}}, "search": "13 relaxations at neighbouring places, 17 NEBs and 17 saddles", "ionising": "It can give electrons to the conduction band. In r²SCAN the lowest such way found has its top 0.90 eV over the start. That is only an upper bound, and has no rate, since the band lies well over its true edge at this k-point. That way is lower than any hop that was found at this charge, so in r²SCAN it would probably ionise first.", "hops": [{"hop": "the vacancy moves", "saddles_on_the_way": 1, "film's_change": {"furthest_move": "O by 3.35 Å", "move_over_0.5_Å": "1 O and 2 In", "bonds_broken": "3 In–O and 2 Ga–O", "bonds_made": "5 In–O and 1 Ga–O"}, "saddle": {"its_unstable_mode_moves_most": "O", "moving_O's_metals": "In at 2.06 Å (5 O), Ga at 2.13 Å (5 O), Ga at 2.21 Å (4 O), In at 2.21 Å (5 O)", "atoms_within_3.5_Å_of_the_moving_O_xyz": "O 0.00 0.00 0.00; In 0.48 -0.75 1.86; Ga 1.35 -1.21 -1.12; Ga 1.59 1.50 -0.32; In -2.01 0.71 -0.58; O 1.27 0.55 -2.02; O 2.07 -1.53 0.65; O -1.22 2.59 0.03; In -1.60 -2.51 -0.37; O -0.94 -2.40 1.66; O 0.26 -2.68 -1.51; O -2.91 -0.90 0.63; O -1.31 0.20 2.84; O -1.60 1.35 -2.48; O 3.35 0.95 -0.28", "imaginary_wavenumber_cm⁻¹": 182}, "end": {"trapped_electrons": {"of_the_highest_filled_level": "In with 4 O has 18% (and gains 0.59 e), In with 5 O has 15% (and gains 0.49 e)", "closest_of_those_metals": "In–In at 2.98 Å, against 3.61 in the perfect film"}, "metals_about_the_emptied_site": "In3Ga"}, "end_over_the_start_eV": {"r²SCAN": -0.23, "HSE06": -0.08, "DD-PBE0": -0.06, "HISS": 0.17, "HSE06, relaxed": -0.08}, "barrier_eV": {"r²SCAN": 1.03, "HSE06": 1.3, "DD-PBE0": 1.4, "HISS": 1.86, "HSE06, relaxed": 1.3}, "barrier's_range_across_methods": {"eV": 0.84, "percent_of_their_mean": 61}, "zero-point_change_eV": -0.08, "rates": {"100 °C": {"prefactor_THz": 630.0, "log10_of_the_rate_per_second": {"DD-PBE0": -4.1}}, "250 °C": {"prefactor_THz": 490.0, "log10_of_the_rate_per_second": {"DD-PBE0": 1.2}}, "400 °C": {"prefactor_THz": 440.0, "log10_of_the_rate_per_second": {"DD-PBE0": 4.2}}}, "notes": ["At the saddle, in r²SCAN, HSE06, HISS and relaxed HSE06, the highest filled level lies over the conduction edge or within 0.3 eV of it, so in a larger cell the band may take its electrons."]}, {"hop": "the vacancy moves", "saddles_on_the_way": 2, "film's_change": {"furthest_move": "O by 3.04 Å", "move_over_0.5_Å": "2 O, 3 In and 1 Ga", "bonds_broken": "4 In–O and 1 Ga–O", "bonds_made": "4 In–O and 1 Ga–O"}, "saddle": {"its_unstable_mode_moves_most": "O", "moving_O's_metals": "Ga at 2.07 Å (5 O), Ga at 2.08 Å (4 O), In at 2.13 Å (5 O), In at 2.40 Å (6 O)", "atoms_within_3.5_Å_of_the_moving_O_xyz": "O 0.00 0.00 0.00; Ga -0.82 -0.71 -1.76; Ga -0.03 1.90 -0.86; In -1.71 -0.29 1.23; In 2.37 -0.10 0.37; O 1.69 1.48 -1.22; O -2.47 -0.20 -0.76; O -0.77 1.08 -2.46; In 0.24 -2.68 0.85; O 0.75 -1.11 -2.74; O -0.75 -0.02 3.07; O 1.82 -1.67 1.98; O 2.33 1.26 1.90; O 2.99 -1.44 -1.02", "imaginary_wavenumber_cm⁻¹": 222}, "end": {"trapped_electrons": {"of_the_highest_filled_level": "In with 3 O has 25% (and gains 0.76 e), In with 5 O has 14% (and gains 0.39 e)", "closest_of_those_metals": "In–In at 2.81 Å, against 3.56 in the perfect film"}, "metals_about_the_emptied_site": "In3Ga"}, "end_over_the_start_eV": {"r²SCAN": 0.02, "HSE06": 0.01, "DD-PBE0": 0.01, "HISS": 0.01, "HSE06, relaxed": 0.01}, "barrier_eV": {"r²SCAN": 2.04, "HSE06": 2.37, "DD-PBE0": 2.47, "HISS": 3.05, "HSE06, relaxed": 2.36}, "barrier's_range_across_methods": {"eV": 1.01, "percent_of_their_mean": 41}, "zero-point_change_eV": -0.11, "rates": {"100 °C": {"prefactor_THz": 5500.0, "log10_of_the_rate_per_second": {"DD-PBE0": -17.6}}, "250 °C": {"prefactor_THz": 3900.0, "log10_of_the_rate_per_second": {"DD-PBE0": -8.2}}, "400 °C": {"prefactor_THz": 3300.0, "log10_of_the_rate_per_second": {"DD-PBE0": -3.0}}}, "notes": ["At the saddle, in r²SCAN, HSE06, HISS and relaxed HSE06, the highest filled level lies over the conduction edge or within 0.3 eV of it, so in a larger cell the band may take its electrons.", "At the saddle, the program warns of gap_may_close in HSE06, DD-PBE0, HISS and relaxed HSE06.", "Its prefactor is unusually large, as the modes are much softer at the saddle. The harmonic rate may be too high, or another of its saddles may limit it."]}]}], "note_on_the_runs": "A run of rough relaxations has up to four, with the time of all and the steps of the longest.", "run_times": ["rough r²SCAN relaxations of a search, in our DFT code, 7 runs (179 atoms): 97 to 494 s each on 8 vCPUs (AMD EPYC, Intel Xeon).", "rough r²SCAN bands, with their saddles and descents, in our DFT code, 59 runs (179 atoms): 92 to 2,955 s each on 8 vCPUs (AMD EPYC, Intel Xeon).", "rough r²SCAN relaxations of a search, in our DFT code, 3 runs (179 atoms): 467 to 2,511 s each on 4 vCPUs (AMD EPYC, Intel Xeon).", "rough r²SCAN bands, with their saddles and descents, in our DFT code, 9 runs (179 atoms): 303 to 1,488 s each on 4 vCPUs (AMD EPYC, Intel Xeon).", "r²SCAN saddle search and single point, in our DFT code, 6 runs (179 atoms): 241 to 721 s each on 8 vCPUs (AMD EPYC, Intel Xeon).", "single points in HSE06, DD-PBE0, HISS, with the search for lower states, in our DFT code, 10 runs (179 atoms): 40 to 250 s each on one H100.", "HSE06 saddle search and single point, in our DFT code, 5 runs (179 atoms): 34 to 44 s each on one H100.", "r²SCAN relaxation and single point, in our DFT code, 5 runs (179 atoms): 198 to 418 s each on 8 vCPUs (AMD EPYC, Intel Xeon).", "HSE06 relaxation and single point, in our DFT code, 5 runs (179 atoms): 24 to 29 s each on one H100.", "the whole cell's rough r²SCAN force constants, by finite differences, in our DFT code, 6 runs (179 atoms): 202 to 225 s each on one H100.", "the whole cell's rough r²SCAN force constants, by finite differences, in our DFT code (179 atoms): 8,608 s on 16 vCPUs (AMD EPYC 9755)."]}